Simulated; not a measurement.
{"series": "On CuI(110), one Cu atom takes one CO after another", "what_changes": "their number", "about": "These values are gathered from the members' own records, and the series may have further members that aren't given here. A pair of members is compared in the methods that have both. The methods disagree on it if two put it in opposite orders, each by more than any stated margin, and it's otherwise too close to tell if one is within that margin. Signs are counted likewise. A percentage is null where the mean size is within the margin. Agreement between methods doesn't show that they're right.", "quantities": [{"quantity": "the energy to take up the last ligand, in eV", "methods_and_checks": ["A model of a step in thermal atomic layer etching. Materials and reagents are varied systematically, so this pair needn't be a known or workable etch. Each value is the energy of its equation's right side less the left, so a large positive one is a very unfavourable step. What isn't in square brackets is a gas. Each gas is the one written molecule, though some would condense or form dimers, as those of Al and Ga do strongly. Plane-wave PAW DFT, with no zero-point terms. Learned potentials proposed the structures, r²SCAN+rVV10 converged them, and any other method is a single point on those. RPBE has no dispersion term, so can put a state that dispersion binds, as it does a large adsorbed molecule, far too high. This sort of step hasn't been checked against measurements on surfaces. With two or more ligands on the atom, one search alone can miss a far lower form. "], "members": [{"member": "1", "note": "[surface] + CO → [Cu with 1 CO]. Its own record lists a doubt.", "r²SCAN+rVV10": -0.98, "HSE06-D3(BJ)": -0.72, "rev-vdW-DF2": -0.87, "RPBE": -0.58, "ωB97M-V": -0.55}, {"member": "2", "note": "[Cu with 1 CO] + CO → [Cu with 2 CO]. With 2 CO, the Cu atom has moved 4.1 Å from its site, and is already partly removed. By a learned potential, the surface with 2 CO on its Cu atom is metastable by about 0.4 eV. Its own record lists a doubt.", "r²SCAN+rVV10": -0.44, "HSE06-D3(BJ)": 0.32, "rev-vdW-DF2": -0.34, "RPBE": 0.12}], "agreement": {"margin": 0.03, "all methods but RPBE": {"on_each_member's_sign": {"agree": 1, "disagree": 1}, "on_each_pair's_order": {"agree": 1, "disagree": 0}}, "all methods": {"on_each_member's_sign": {"agree": 1, "disagree": 1}, "on_each_pair's_order": {"agree": 1, "disagree": 0}}, "HSE06-D3(BJ) against r²SCAN+rVV10": {"on_each_member's_sign": {"agree": 1, "disagree": 1}, "on_each_pair's_order": {"agree": 1, "disagree": 0}, "mean_difference": 0.51, "mean_absolute_difference_as_percent_of_the_mean_size": 71.8, "mean_absolute_difference_in_changes_between_members_as_percent_of_their_mean_size": 92.6}, "rev-vdW-DF2 against r²SCAN+rVV10": {"on_each_member's_sign": {"agree": 2, "disagree": 0}, "on_each_pair's_order": {"agree": 1, "disagree": 0}, "mean_difference": 0.105, "mean_absolute_difference_as_percent_of_the_mean_size": 14.8, "mean_absolute_difference_in_changes_between_members_as_percent_of_their_mean_size": 1.9}, "RPBE against r²SCAN+rVV10": {"on_each_member's_sign": {"agree": 1, "disagree": 1}, "on_each_pair's_order": {"agree": 1, "disagree": 0}, "mean_difference": 0.48, "mean_absolute_difference_as_percent_of_the_mean_size": 67.6, "mean_absolute_difference_in_changes_between_members_as_percent_of_their_mean_size": 29.6}}}, {"quantity": "the energy for the atom to leave with its ligands, in eV", "methods_and_checks": ["A model of a step in thermal atomic layer etching. Materials and reagents are varied systematically, so this pair needn't be a known or workable etch. Each value is the energy of its equation's right side less the left, so a large positive one is a very unfavourable step. What isn't in square brackets is a gas. Each gas is the one written molecule, though some would condense or form dimers, as those of Al and Ga do strongly. Plane-wave PAW DFT, with no zero-point terms. Learned potentials proposed the structures, r²SCAN+rVV10 converged them, and any other method is a single point on those. RPBE has no dispersion term, so can put a state that dispersion binds, as it does a large adsorbed molecule, far too high. This sort of step hasn't been checked against measurements on surfaces. With two or more ligands on the atom, one search alone can miss a far lower form. "], "members": [{"member": "1", "note": "[Cu with 1 CO] → [vacancy] + CuI(CO). In r²SCAN+rVV10 the vacancy can heal by 1.1 eV. Its own record lists a doubt.", "r²SCAN+rVV10": 2.59, "HSE06-D3(BJ)": 3.5, "rev-vdW-DF2": 2.13, "RPBE": 0.63, "ωB97M-V": 3.07}, {"member": "2", "note": "[Cu with 2 CO] → [vacancy] + CuI(CO)₂. With 2 CO, the Cu atom has moved 4.1 Å from its site, and is already partly removed. By a learned potential, the surface with 2 CO on its Cu atom is metastable by about 0.4 eV. In r²SCAN+rVV10 the vacancy can heal by 1.1 eV. Its own record lists a doubt.", "r²SCAN+rVV10": 2.33, "HSE06-D3(BJ)": 2.71, "rev-vdW-DF2": 1.93, "RPBE": 0.16}], "agreement": {"margin": 0.03, "all methods but RPBE": {"on_each_member's_sign": {"agree": 2, "disagree": 0}, "on_each_pair's_order": {"agree": 1, "disagree": 0}}, "all methods": {"on_each_member's_sign": {"agree": 2, "disagree": 0}, "on_each_pair's_order": {"agree": 1, "disagree": 0}}, "HSE06-D3(BJ) against r²SCAN+rVV10": {"on_each_member's_sign": {"agree": 2, "disagree": 0}, "on_each_pair's_order": {"agree": 1, "disagree": 0}, "mean_difference": 0.645, "mean_absolute_difference_as_percent_of_the_mean_size": 26.2, "mean_absolute_difference_in_changes_between_members_as_percent_of_their_mean_size": 203.8}, "rev-vdW-DF2 against r²SCAN+rVV10": {"on_each_member's_sign": {"agree": 2, "disagree": 0}, "on_each_pair's_order": {"agree": 1, "disagree": 0}, "mean_difference": -0.43, "mean_absolute_difference_as_percent_of_the_mean_size": 17.5, "mean_absolute_difference_in_changes_between_members_as_percent_of_their_mean_size": 23.1}, "RPBE against r²SCAN+rVV10": {"on_each_member's_sign": {"agree": 2, "disagree": 0}, "on_each_pair's_order": {"agree": 1, "disagree": 0}, "mean_difference": -2.06, "mean_absolute_difference_as_percent_of_the_mean_size": 83.9, "mean_absolute_difference_in_changes_between_members_as_percent_of_their_mean_size": 80.8}}}, {"quantity": "the energy of the whole removal from this site, in eV", "methods_and_checks": ["A model of a step in thermal atomic layer etching. Materials and reagents are varied systematically, so this pair needn't be a known or workable etch. Each value is the energy of its equation's right side less the left, so a large positive one is a very unfavourable step. What isn't in square brackets is a gas. Each gas is the one written molecule, though some would condense or form dimers, as those of Al and Ga do strongly. Plane-wave PAW DFT, with no zero-point terms. Learned potentials proposed the structures, r²SCAN+rVV10 converged them, and any other method is a single point on those. RPBE has no dispersion term, so can put a state that dispersion binds, as it does a large adsorbed molecule, far too high. This sort of step hasn't been checked against measurements on surfaces. With two or more ligands on the atom, one search alone can miss a far lower form. "], "members": [{"member": "1", "note": "[surface] + CO → [vacancy] + CuI(CO). In r²SCAN+rVV10 the vacancy can heal by 1.1 eV. Its own record lists a doubt.", "r²SCAN+rVV10": 1.62, "HSE06-D3(BJ)": 2.78, "rev-vdW-DF2": 1.27, "RPBE": 0.05, "ωB97M-V": 2.51}, {"member": "2", "note": "[surface] + 2 CO → [vacancy] + CuI(CO)₂. In r²SCAN+rVV10 the vacancy can heal by 1.1 eV. Its own record lists a doubt.", "r²SCAN+rVV10": 0.92, "HSE06-D3(BJ)": 2.31, "rev-vdW-DF2": 0.73, "RPBE": -0.3, "ωB97M-V": 2.21}], "agreement": {"margin": 0.03, "all methods but RPBE": {"on_each_member's_sign": {"agree": 2, "disagree": 0}, "on_each_pair's_order": {"agree": 1, "disagree": 0}}, "all methods": {"on_each_member's_sign": {"agree": 1, "disagree": 1}, "on_each_pair's_order": {"agree": 1, "disagree": 0}}, "HSE06-D3(BJ) against r²SCAN+rVV10": {"on_each_member's_sign": {"agree": 2, "disagree": 0}, "on_each_pair's_order": {"agree": 1, "disagree": 0}, "mean_difference": 1.27, "mean_absolute_difference_as_percent_of_the_mean_size": 100.4, "mean_absolute_difference_in_changes_between_members_as_percent_of_their_mean_size": 32.9}, "rev-vdW-DF2 against r²SCAN+rVV10": {"on_each_member's_sign": {"agree": 2, "disagree": 0}, "on_each_pair's_order": {"agree": 1, "disagree": 0}, "mean_difference": -0.27, "mean_absolute_difference_as_percent_of_the_mean_size": 21.3, "mean_absolute_difference_in_changes_between_members_as_percent_of_their_mean_size": 22.9}, "ωB97M-V against r²SCAN+rVV10": {"on_each_member's_sign": {"agree": 2, "disagree": 0}, "on_each_pair's_order": {"agree": 1, "disagree": 0}, "mean_difference": 1.09, "mean_absolute_difference_as_percent_of_the_mean_size": 85.8, "mean_absolute_difference_in_changes_between_members_as_percent_of_their_mean_size": 57.1}, "RPBE against r²SCAN+rVV10": {"on_each_member's_sign": {"agree": 1, "disagree": 1}, "on_each_pair's_order": {"agree": 1, "disagree": 0}, "mean_difference": -1.4, "mean_absolute_difference_as_percent_of_the_mean_size": 109.8, "mean_absolute_difference_in_changes_between_members_as_percent_of_their_mean_size": 50.0}}}, {"quantity": "the energy of the whole removal from the bulk crystal, in eV", "methods_and_checks": ["A model of a step in thermal atomic layer etching. Materials and reagents are varied systematically, so this pair needn't be a known or workable etch. Each value is the energy of its equation's right side less the left, so a large positive one is a very unfavourable step. What isn't in square brackets is a gas. Each gas is the one written molecule, though some would condense or form dimers, as those of Al and Ga do strongly. Plane-wave PAW DFT, with no zero-point terms. Learned potentials proposed the structures, r²SCAN+rVV10 converged them, and any other method is a single point on those. RPBE has no dispersion term, so can put a state that dispersion binds, as it does a large adsorbed molecule, far too high. This sort of step hasn't been checked against measurements on surfaces. With two or more ligands on the atom, one search alone can miss a far lower form. "], "members": [{"member": "1", "note": "[Cu's share of the crystal] + CO → CuI(CO). Its own record lists a doubt.", "r²SCAN+rVV10": 0.58, "HSE06-D3(BJ)": 1.17, "rev-vdW-DF2": 0.39, "RPBE": -0.3, "ωB97M-V": 1.03}, {"member": "2", "note": "[Cu's share of the crystal] + 2 CO → CuI(CO)₂. Its own record lists a doubt.", "r²SCAN+rVV10": -0.11, "HSE06-D3(BJ)": 0.7, "rev-vdW-DF2": -0.15, "RPBE": -0.65, "ωB97M-V": 0.73}], "agreement": {"margin": 0.03, "all methods but RPBE": {"on_each_member's_sign": {"agree": 1, "disagree": 1}, "on_each_pair's_order": {"agree": 1, "disagree": 0}}, "all methods": {"on_each_member's_sign": {"agree": 0, "disagree": 2}, "on_each_pair's_order": {"agree": 1, "disagree": 0}}, "HSE06-D3(BJ) against r²SCAN+rVV10": {"on_each_member's_sign": {"agree": 1, "disagree": 1}, "on_each_pair's_order": {"agree": 1, "disagree": 0}, "mean_difference": 0.7, "mean_absolute_difference_as_percent_of_the_mean_size": 202.9, "mean_absolute_difference_in_changes_between_members_as_percent_of_their_mean_size": 31.9}, "rev-vdW-DF2 against r²SCAN+rVV10": {"on_each_member's_sign": {"agree": 2, "disagree": 0}, "on_each_pair's_order": {"agree": 1, "disagree": 0}, "mean_difference": -0.115, "mean_absolute_difference_as_percent_of_the_mean_size": 33.3, "mean_absolute_difference_in_changes_between_members_as_percent_of_their_mean_size": 21.7}, "ωB97M-V against r²SCAN+rVV10": {"on_each_member's_sign": {"agree": 1, "disagree": 1}, "on_each_pair's_order": {"agree": 1, "disagree": 0}, "mean_difference": 0.645, "mean_absolute_difference_as_percent_of_the_mean_size": 187.0, "mean_absolute_difference_in_changes_between_members_as_percent_of_their_mean_size": 56.5}, "RPBE against r²SCAN+rVV10": {"on_each_member's_sign": {"agree": 1, "disagree": 1}, "on_each_pair's_order": {"agree": 1, "disagree": 0}, "mean_difference": -0.71, "mean_absolute_difference_as_percent_of_the_mean_size": 205.8, "mean_absolute_difference_in_changes_between_members_as_percent_of_their_mean_size": 49.3}}}]}